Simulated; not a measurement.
{"formula": "Ba5Os2O9Br2", "space_group": "P6_3/mmc", "property": "Bader charges", "method": {"name": "r²SCAN, with Bader's analysis of the density", "program": "our DFT code", "known_error": "In our tests on over 100 crystals, our DFT code's and VASP's mean charges of an element differed by 0.01 e in the median, and by about 0.3 e at most, in perchlorates, where our DFT code's match a calculation with all the electrons."}, "notes": ["A Bader charge is not an oxidation state: in a salt it's usually smaller, and in an alloy it also counts how the atoms share the space.", "Our own script averages the atoms' charges, and gives any maximum of the density on a bond between two like atoms of a non-metal or metalloid to those atoms.", "The values leave out spin–orbit coupling.", "The remaining notes are on the crystal's structure and ground state.", "With spin–orbit coupling a gap in r²SCAN is usually too narrow, so it needn't be nearer the real one than the gap without.", "The magnetic orders were compared without spin–orbit coupling, which is strong on Os, and can change which is lowest.", "r²SCAN can choose the wrong magnetic order, or give one to a crystal that really has none."], "caution": "The crystal's structure or ground state is in some doubt; see the notes after the results.", "structure": {"cell": {"a": 5.889, "c": 25.6}, "sites": [["Ba", "2c", "1/3", "2/3", 0.25], ["Ba", "4f", "1/3", "2/3", 0.089], ["Ba", "4f", "1/3", "2/3", 0.672], ["Os", "4e", 0, 0, 0.1995], ["O", "6h", 0.8413, 0.6826, 0.25], ["O", "12k", 0.1578, 0.3156, 0.1603], ["Br", "4f", "1/3", "2/3", 0.5449]], "relaxed_in": "r²SCAN", "starting_structure": "a guess, made by putting other elements into another crystal's structure, and relaxing or resizing it with learned potentials"}, "values": {"mean_charges_e": {"Ba": 1.6, "Os": 2.2, "O": -1.19, "Br": -0.82}, "mean_basin_volumes_Å3": {"Ba": 24.8, "Os": 10.6, "O": 14.0, "Br": 44.1}}, "ground_state": {"method": "r²SCAN", "program": "our DFT code", "energy_above_hull_meV_per_atom": 0, "magnetic_order": "antiferromagnetic"}, "notes_on_the_results": {"notes": ["The basins leave out 6% of the cell, where the density is under 0.001 electrons per bohr³.", "The remaining notes are on the crystal's structure and ground state.", "The ground state's band edges weren't searched for again with spin–orbit coupling, so its gap with that may be too wide.", "Without a U, the gap in r²SCAN of a compound with moments on an open d shell can be several times too narrow."]}, "run_times": {"this_property": ["Our DFT code, r²SCAN single point with Bader charges (72 atoms, 30 k-points, spin-polarised): 5.7 min on 16 vCPUs (Intel Xeon)."]}}